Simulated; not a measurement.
{"series": "The size of Sn on a site of Hf in crystals with a gap, at the charge -2", "what_changes": "the host", "about": "These values are gathered from the members' own records, and the series may have further members that aren't given here. A pair of members is compared in the methods that have both. The methods disagree on it if two put it in opposite orders, each by more than any stated margin, and it's otherwise too close to tell if one is within that margin. Signs are counted likewise. A percentage is null where the mean size is within the margin. Agreement between methods doesn't show that they're right.", "quantities": [{"quantity": "the relaxation volume with the Fermi level tied to the valence band's edge, in Å³", "methods_and_checks": ["Plane-wave PAW DFT, from supercells' stresses, with each method on its own lattice. Against measurements, and as a share of their mean size, HSE06 missed the volumes of 12 dopants in Si, Ge, GaAs and diamond by 20% on average, the pressure shifts of 16 levels in Si, Ge, GaAs and InP by 19%, and the traceless dipoles of 6 defects in Si and diamond by 26%, with every clear sign right. Most of those levels' shifts are largely the band's own. No other host was checked, and so no oxide or nitride."], "members": [{"member": "monoclinic HfO2", "HSE06": 15.1, "DD-r²SCAN": 16.9, "r²SCAN": 16.2, "HSEsol": 17.3}, {"member": "zircon-type HfSiO4", "HSE06": 18.9, "DD-r²SCAN": 18.3, "r²SCAN": 18.5, "HSEsol": 17.9}], "agreement": {"margin": 0.7, "all methods": {"on_each_member's_sign": {"agree": 2, "disagree": 0}, "on_each_pair's_order": {"agree": 0, "disagree": 0, "too_close_to_tell": 1}}, "DD-r²SCAN against HSE06": {"on_each_member's_sign": {"agree": 2, "disagree": 0}, "on_each_pair's_order": {"agree": 1, "disagree": 0}, "mean_difference": 0.6, "mean_absolute_difference_as_percent_of_the_mean_size": 7.1, "mean_absolute_difference_in_changes_between_members_as_percent_of_their_mean_size": 63.2}, "r²SCAN against HSE06": {"on_each_member's_sign": {"agree": 2, "disagree": 0}, "on_each_pair's_order": {"agree": 1, "disagree": 0}, "mean_difference": 0.35, "mean_absolute_difference_as_percent_of_the_mean_size": 4.4, "mean_absolute_difference_in_changes_between_members_as_percent_of_their_mean_size": 39.5}, "HSEsol against HSE06": {"on_each_member's_sign": {"agree": 2, "disagree": 0}, "on_each_pair's_order": {"agree": 0, "disagree": 0, "too_close_to_tell": 1}, "mean_difference": 0.6, "mean_absolute_difference_as_percent_of_the_mean_size": 9.4, "mean_absolute_difference_in_changes_between_members_as_percent_of_their_mean_size": 84.2}}}]}